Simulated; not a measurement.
{"subject": "Segregation of Zr to the Σ13 (510)[001] symmetric tilt boundary of Mo (bcc)", "series": ["Guests at the Σ13 (510)[001] symmetric tilt boundary of Mo (bcc), in which the guest changes", "Zr at the grain boundaries of Mo (bcc), in which the boundary changes", "Zr at the Σ13 (510)[001] symmetric tilt boundary of bcc metals, in which the host changes"], "method": "Plane-wave PAW r²SCAN, at a cutoff of 450 eV, with no spin–orbit coupling, zero-point energy or entropy. The periodic cell has 126 sites and one guest for every 0.76 nm² of the boundary, 9.3 Å from its images. Its size is fixed, and its second boundary, whose atoms are held, is 13.2 Å away. The learned potential PET-MAD proposed forms at the boundary from 22 starts. r²SCAN relaxed 7 of those forms, mostly the likeliest to be lowest. The perfect crystal, in a cell of 128 sites, was searched likewise. The starts had the guest both on sites and in holes, and an atom that it replaces goes to the perfect crystal. A guest beside a vacancy wasn't tried, and a large one may lie lower there. Relaxations ran to 0.015 eV/Å, looser than the program's default, on 6 k-points with a Gaussian smearing of 0.25 eV. Each energy is a single point on 30 k-points, at a smearing of 0.15 eV, with a search for lower electronic states, extrapolated to no smearing. In those the program solves a few k-points and interpolates to the rest, which isn't its default, and the search's trials take a coarser mesh. The other cells' meshes are about as dense. The other methods are such single points on r²SCAN's lowest structures, scaled to their own volume of Mo: PBEsol (300 eV, lengths × 0.9932) and RPBE (300 eV, lengths × 1.008). Neighbours are an element's atoms up to 1.25 times as far as its nearest. A segregation energy is a form's energy less that of the guest's lowest form in the perfect crystal, so a negative one means that the boundary binds it. Whether the guest would dissolve or precipitate isn't tested.", "known_errors": "In our tests on 14 cases in metals, twice the area moved the lowest segregation energy by 0.04 eV on average (6% of the mean size, and at most 0.20 eV), and the change in the work of separation by 0.05 eV on average (5% of the mean size, and at most 0.39 eV). Harder searches on other potentials found a form over 0.05 eV lower, in the bulk or at the boundary, in none of 40 random cases, and on the faces in 1 of 40.", "lab_check": "This sort missed its lab check, of segregation energies in metals. Differences between guests' enthalpies in one metal were off by 0.43 eV, or 139% of their measured size. The median of three of our higher-energy boundaries stood for a polycrystal. Ours is the lowest site's energy at 0 K, while a measurement is made hot, and averages over many sites.", "clean_boundary": {"method": "r²SCAN", "crystal": "bcc", "sigma": 13, "disorientation_deg": 22.62, "energy_J_m2": 1.951, "excess_volume_A": 0.21, "work_of_separation_J_m2": 4.9, "roomiest_hole_radius_A": 2.31, "roomiest_hole_radius_in_the_bulk_A": 1.76, "repeat_in_coincidence_cells": 1, "found_by": "A search of 3,068 trials on interatomic potentials, ranked by the learned PET-MAD, varied the grains' slide, the boundary's number of atoms and its repeat, at the crystal's composition. r²SCAN relaxed the lowest candidates, and this is the lowest of those that ended soundly, or the simplest that ties with it."}, "in_the_perfect_crystal": [{"form": "in place of Mo", "r²SCAN": {"site_without_the_guest": {"neighbours": "14 Mo at a mean 2.91 Å", "Voronoi_volume_A3": 15.6}, "guest_to_neighbours_A": {"Mo": [2.78, 2.78, 2.78, 2.78, 2.78, 2.78, 2.78, 2.78, 3.17, 3.17, 3.17, 3.17, 3.17, 3.17]}, "guest_Voronoi_volume_A3": 16.4, "largest_move_of_the_host_A": 0.05, "guest_Bader_charge_e": 1.2}}], "at_the_boundary": [{"form": "in place of Mo, on the plane (the roomiest site)", "such_places_per_nm2": 3.95, "r²SCAN": {"site_without_the_guest": {"neighbours": "15 Mo at a mean 3.09 Å", "Voronoi_volume_A3": 18.9}, "guest_to_neighbours_A": {"Mo": [3.0, 3.0, 3.0, 3.01, 3.01, 3.01, 3.01, 3.01, 3.18, 3.18, 3.19, 3.19, 3.27, 3.55, 3.55]}, "guest_Voronoi_volume_A3": 20.2, "largest_move_of_the_host_A": 0.12, "guest_Bader_charge_e": 1.37, "segregation_energy_eV": -1.27}}, {"form": "in place of Mo, 2.2 Å from the plane", "such_places_per_nm2": 7.9, "r²SCAN": {"site_without_the_guest": {"neighbours": "12 Mo at a mean 2.89 Å", "Voronoi_volume_A3": 16.5}, "guest_to_neighbours_A": {"Mo": [2.68, 2.69, 2.8, 2.8, 2.96, 2.96, 3.0, 3.01, 3.05, 3.16, 3.17, 3.31, 3.33]}, "guest_Voronoi_volume_A3": 18.1, "largest_move_of_the_host_A": 0.16, "guest_Bader_charge_e": 1.18, "segregation_energy_eV": -0.27}}, {"form": "in place of Mo, 1.6 Å from the plane", "such_places_per_nm2": 7.9, "r²SCAN": {"site_without_the_guest": {"neighbours": "14 Mo at a mean 2.93 Å", "Voronoi_volume_A3": 16.0}, "guest_to_neighbours_A": {"Mo": [2.71, 2.72, 2.77, 2.78, 2.92, 2.92, 2.97, 2.97, 3.01, 3.16, 3.16, 3.22, 3.27, 3.29]}, "guest_Voronoi_volume_A3": 17.3, "largest_move_of_the_host_A": 0.2, "guest_Bader_charge_e": 1.22, "segregation_energy_eV": -0.13}}, {"form": "in place of Mo, 3.5 Å from the plane", "such_places_per_nm2": 7.9, "r²SCAN": {"site_without_the_guest": {"neighbours": "13 Mo at a mean 2.89 Å", "Voronoi_volume_A3": 15.7}, "guest_to_neighbours_A": {"Mo": [2.73, 2.73, 2.75, 2.76, 2.8, 2.8, 2.81, 2.81, 3.15, 3.16, 3.16, 3.16, 3.25]}, "guest_Voronoi_volume_A3": 16.5, "largest_move_of_the_host_A": 0.07, "guest_Bader_charge_e": 1.17, "segregation_energy_eV": -0.08}}, {"form": "in place of Mo, 1.3 Å from the plane", "such_places_per_nm2": 7.9, "r²SCAN": {"site_without_the_guest": {"neighbours": "10 Mo at a mean 2.78 Å", "Voronoi_volume_A3": 16.1}, "guest_off_that_site_A": 0.31, "guest_to_neighbours_A": {"Mo": [2.52, 2.66, 2.67, 2.85, 2.87, 2.9, 2.91, 3.09, 3.11]}, "guest_Voronoi_volume_A3": 17.9, "largest_move_of_the_host_A": 0.22, "guest_Bader_charge_e": 1.08, "segregation_energy_eV": 0.04}}, {"form": "in place of Mo, on the plane (the tightest site)", "such_places_per_nm2": 3.95, "r²SCAN": {"site_without_the_guest": {"neighbours": "13 Mo at a mean 2.84 Å", "Voronoi_volume_A3": 15.0}, "guest_to_neighbours_A": {"Mo": [2.69, 2.69, 2.69, 2.69, 2.79, 2.79, 2.8, 2.81, 3.05, 3.05, 3.17, 3.17, 3.19]}, "guest_Voronoi_volume_A3": 15.9, "largest_move_of_the_host_A": 0.08, "guest_Bader_charge_e": 1.09, "segregation_energy_eV": 0.48}}], "lowest_form": {"segregation_energy_eV": {"r²SCAN": -1.27, "PBEsol": -1.2, "RPBE": -1.18}, "agreement": "The methods agree on the sign. In r²SCAN, PBEsol and RPBE the boundary binds the guest. They span 0.09 eV, or 7% of the largest."}, "cohesion": {"method": "The cell is parted at the weakest cut that was found for the clean boundary (others may be as weak) by 13 Å of vacuum, with a dipole correction, and relaxed. The change in the work of separation is the guest's energy on the faces less that in its lowest form at the boundary (Rice and Wang's measure), so a positive one strengthens it and a negative one embrittles it. This is ideal brittle parting, with no plasticity, and it matters only as far as the guest gathers there. r²SCAN relaxed 3 of the potential's forms on the faces.", "lab_check": "This sort passed its lab check, of the sign of a guest's effect on cohesion in metals. Most of those measurements are loose, and the size of the change is unchecked.", "with_the_guest_in_its_lowest_form_on_or_just_under_either_face": {"form": "in place of Mo, 0.2 Å beneath the outermost plane of a face", "r²SCAN": {"site_without_the_guest": {"neighbours": "9 Mo at a mean 2.90 Å"}, "guest_off_that_site_A": 0.46, "guest_to_neighbours_A": {"Mo": [2.86, 2.86, 2.92, 2.92, 3.1, 3.1, 3.17, 3.27, 3.39]}, "largest_move_of_the_host_A": 0.09, "guest_Bader_charge_e": 1.07, "change_in_work_function_eV": -0.13, "segregation_energy_eV": -1.33}, "change_in_work_of_separation_eV_per_guest": {"r²SCAN": -0.06, "PBEsol": -0.06, "RPBE": 0.04}, "at_this_coverage": {"r²SCAN": {"J_m2": -0.01, "percent_of_the_clean_work": -0.3}}, "agreement": "In r²SCAN and PBEsol it lowers the work of separation of the boundary. In RPBE the value is within 0.05 eV of zero. They span 0.10 eV, or 167% of the largest."}, "with_the_guest_left_where_that_cut_finds_it": "the same form"}, "structure": {"about": "The lowest form at the boundary, relaxed in r²SCAN, in Å, from the guest outwards. The boundary is normal to z.", "cell": [[4.726, 8.033, 0.0], [-4.726, 8.033, 0.0], [0.0, 0.0, 26.383]], "atoms": "Zr 0.00 0.00 0.00; Mo -1.59 1.08 2.30; Mo 1.59 1.08 -2.30; Mo -1.61 1.08 -2.30; Mo -1.59 -1.95 1.65; Mo 1.61 1.09 2.30; Mo 1.60 -1.94 -1.65; Mo -1.60 -1.95 -1.65; Mo 1.61 -1.94 1.64; Mo 3.17 -0.14 0.00; Mo -3.17 -0.14 0.00; Mo -0.01 2.92 -1.30; Mo 0.01 2.92 1.30; Mo 0.00 -3.27 0.00; Mo 0.01 -0.73 3.47; Mo 0.00 -0.73 -3.47; Mo -3.15 -0.73 3.48; Mo 3.15 -0.73 -3.48; Mo -3.16 -0.72 -3.48; Mo 3.16 -0.73 3.48; Mo -0.01 2.34 -4.21; Mo 0.01 2.34 4.21; Mo -0.01 -3.82 -2.98; Mo 0.01 -3.82 2.98; Mo -1.57 4.74 0.00; Mo 1.58 4.74 0.00; Mo -1.57 4.24 2.99; Mo 1.57 4.24 -2.99; Mo -1.59 4.24 -2.99; Mo 1.59 4.24 2.99; Mo -1.56 -5.14 1.26; Mo 1.56 -5.14 -1.26; Mo 1.59 -5.14 1.26; Mo -1.59 -5.14 -1.26; Mo -1.57 0.50 5.37; Mo 1.57 0.50 -5.37; Mo 1.58 0.50 5.37; Mo -1.58 0.50 -5.37; Mo -1.57 -2.57 4.76; Mo 1.57 -2.58 -4.76; Mo 1.58 -2.57 4.76; Mo -1.58 -2.58 -4.76; Mo -3.14 2.34 4.18; Mo 3.14 2.34 -4.18; Mo -3.16 2.34 -4.18; Mo 3.16 2.34 4.18; Mo 0.01 6.11 1.61; Mo 0.00 6.12 -1.61; Mo 0.01 -1.35 6.61; Mo 0.00 -1.35 -6.61; Mo -1.57 3.60 6.00; Mo 1.57 3.60 -6.00; Mo 1.58 3.60 6.00; Mo -1.58 3.60 -6.00; Mo 0.00 5.46 -4.75; Mo 0.01 5.46 4.75; Mo 0.01 -6.98 2.21; Mo -0.01 -6.98 -2.21; Mo 0.00 1.73 -7.22; Mo 0.01 1.73 7.22; Mo -3.14 -1.35 6.61; Mo 3.15 -1.35 -6.61; Mo -3.15 -1.35 -6.61; Mo 3.16 -1.35 6.61; Mo 0.01 -4.43 6.00; Mo 0.00 -4.43 -6.00; Mo -3.14 1.74 7.21; Mo 3.15 1.74 -7.21; Mo -3.15 1.74 -7.21; Mo 3.16 1.74 7.21; Mo -1.57 -0.13 8.47; Mo 1.58 -0.13 8.46; Mo 1.57 -0.13 -8.47; Mo -1.58 -0.13 -8.47; Mo -1.57 -3.20 7.87; Mo 1.57 -3.20 -7.88; Mo -1.58 -3.20 -7.88; Mo 1.58 -3.20 7.88; Mo 0.01 -7.53 5.35; Mo 0.00 -7.53 -5.35; Mo 0.01 4.83 7.87; Mo 0.00 4.83 -7.87; Mo -1.57 3.00 9.03; Mo 1.58 3.00 9.03; Mo 1.57 3.00 -9.03; Mo -1.58 3.00 -9.03; Mo 0.00 -1.98 9.75; Mo 0.00 -1.98 -9.75; Mo 0.00 1.11 10.22; Mo 0.00 1.11 -10.22; Mo 0.00 -5.04 9.03; Mo 0.00 -5.04 -9.03; Mo -3.15 -1.97 9.75; Mo 3.15 -1.98 -9.75; Mo 3.15 -1.98 9.75; Mo -3.15 -1.98 -9.75; Mo -3.15 1.11 10.22; Mo 3.15 1.11 -10.22; Mo 3.15 1.11 10.22; Mo -3.15 1.11 -10.22; Mo 0.00 7.90 8.46; Mo 0.00 7.91 -8.46; Mo -1.58 -0.78 11.58; Mo 1.58 -0.78 11.58; Mo -1.58 -0.78 -11.59; Mo 1.58 -0.78 -11.59; Mo -1.57 -3.76 11.01; Mo 1.57 -3.76 -11.01; Mo -1.58 -3.76 -11.01; Mo 1.58 -3.76 11.01; Mo 0.00 4.28 11.01; Mo 0.00 4.28 -11.01; Mo 1.58 2.42 11.92; Mo -1.58 2.42 11.92; Mo 1.58 2.42 -11.92; Mo -1.58 2.42 -11.92; Mo 0.00 -5.61 11.92; Mo 0.00 -5.61 -11.92; Mo 0.00 0.58 13.19; Mo 0.00 -2.56 13.19; Mo -3.15 0.58 13.19; Mo 3.15 0.58 13.19; Mo 0.00 7.26 11.58; Mo 0.00 7.26 -11.59; Mo -3.15 -2.56 13.19; Mo 3.15 -2.56 13.19"}, "run_times": ["relaxations with the learned potential PET-MAD, which propose the guest's sites, 3 runs (126 to 128 atoms): 69 to 99 s each on 16 vCPUs (AMD EPYC, Intel Xeon).", "r²SCAN relaxation, 14 runs (126 to 129 atoms): 177 to 1,897 s each on 8 vCPUs (AMD EPYC, Intel Xeon).", "r²SCAN single point, with a search for lower electronic states, in the DFT code, 2 runs (128 atoms): 340 to 463 s each on 16 vCPUs (AMD EPYC).", "PBEsol stresses of the perfect crystal, for its lattice, in the DFT code (1 atoms): 5 s on 16 vCPUs (AMD EPYC).", "PBEsol single point, with a search for lower electronic states, in the DFT code, 2 runs (128 atoms): 144 to 227 s each on 16 vCPUs (AMD EPYC).", "RPBE stresses of the perfect crystal, for its lattice, in the DFT code (1 atoms): 4 s on 16 vCPUs (AMD EPYC).", "RPBE single point, with a search for lower electronic states, in the DFT code, 2 runs (128 atoms): 100 to 154 s each on 16 vCPUs (AMD EPYC, Intel Xeon).", "r²SCAN single point, with a search for lower electronic states, in the DFT code, 2 runs (126 atoms): 40 to 65 s each on one H200.", "r²SCAN single point, with a search for lower electronic states, in the DFT code, 7 runs (126 atoms): 43 to 100 s each on one H100.", "PBEsol single point, with a search for lower electronic states, in the DFT code, 2 runs (126 atoms): 21 to 26 s each on one H100.", "PBEsol single point, with a search for lower electronic states, in the DFT code, 2 runs (126 atoms): 19 to 23 s each on one H200.", "RPBE single point, with a search for lower electronic states, in the DFT code, 2 runs (126 atoms): 21 to 35 s each on one H100.", "RPBE single point, with a search for lower electronic states, in the DFT code, 2 runs (126 atoms): 24 to 25 s each on one H200.", "r²SCAN relaxation (126 atoms): 16 s on one H200.", "r²SCAN relaxation, 4 runs (126 atoms): 20 to 31 s each on one H100."]}